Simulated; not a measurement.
{"formula": "La2GeSi", "space_group": "Amm2", "property": "Bader charges", "method": {"name": "r²SCAN, with Bader's analysis of the density", "program": "our DFT code", "known_error": "In our tests on over 100 crystals, our DFT code's and VASP's mean charges of an element differed by 0.01 e in the median, and by about 0.3 e at most, in perchlorates, where our DFT code's match a calculation with all the electrons."}, "notes": ["A Bader charge is not an oxidation state: in a salt it's usually smaller, and in an alloy it also counts how the atoms share the space.", "Our own script averages the atoms' charges, and gives any maximum of the density on a bond between two like atoms of a non-metal or metalloid to those atoms.", "Electrons between the atoms, as in an electride, count as an atom's unless the density has a maximum there."], "caution": "The crystal's structure or ground state is in some doubt; see the notes after the results.", "values": {"mean_charges_e": {"La": 1.22, "Ge": -1.27, "Si": -1.18}, "mean_basin_volumes_Å3": {"La": 25.6, "Ge": 27.6, "Si": 27.1}}, "structure": {"cell": {"a": 4.063, "b": 4.579, "c": 11.381}, "sites": [["La", "2a", 0, 0, 0], ["La", "2b", 0.5, 0, 0.283], ["Ge", "2a", 0, 0, 0.7113], ["Si", "2b", 0.5, 0, 0.5701]], "relaxed_in": "r²SCAN", "starting_structure": "a guess, made by putting other elements into another crystal's structure, and relaxing or resizing it with learned potentials"}, "ground_state": {"method": "r²SCAN", "program": "our DFT code", "energy_above_hull_meV_per_atom": 25, "magnetic_order": "antiferromagnetic"}, "notes_on_the_results": {"notes": ["The remaining notes are on the crystal's structure and ground state.", "Only some starts reach its moments, and DFT often gives such a metal moments that the real one lacks, so this one's may not be real."]}, "run_times": {"this_property": ["Our DFT code, r²SCAN single point with Bader charges (8 atoms, 972 k-points, spin-polarised): 1.9 min on 16 vCPUs (Intel Xeon)."]}}